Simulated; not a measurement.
{"formula": "Fr3Ag3As2", "space_group": "R-3m", "property": "relaxed structure and formation energy", "method": {"name": "r²SCAN+rVV10", "program": "dft", "known_error": "On compounds with a large volume per atom in our tests, it missed measured formation enthalpies by 0.06 eV per atom and volumes by 1.7% on average."}, "notes": ["A learned potential took the relaxation's first steps, and DFT finished it. No distortion of lower symmetry was looked for, except any that an order of spins or orbitals brings, so the crystal may be unstable against one.", "The values with spin–orbit coupling rest on a further run, with no atom moved. All the others leave it out.", "The hull is built from a list of measured and predicted phases of these elements, in the same method. Most of those were relaxed by a learned potential and then loosely by DFT, which in a few left the potential's cell as it was.", "A label such as Fr1 counts that element's sites, in the structure's order.", "Our list of phases has no other structure of this formula, so none was compared.", "Nearly all the compounds of Fr from which the hull is built are copies of like elements' compounds, so a missing competing phase is likelier than usual.", "Francium has no stable isotope, so this crystal is radioactive.", "The gap in r²SCAN+rVV10 is typically 20 to 30% too narrow, by our tests."], "values": {"formation_energy_eV_per_atom": -0.392, "energy_above_hull_meV_per_atom": 0, "band_gap_eV": 1.65, "gap_is_direct": false, "least_direct_gap_eV": 1.67, "density_g_per_cm3": 7.05, "volume_Å3_per_atom": 33.62, "magnetic_order": "none", "formation_energy_with_spin_orbit_eV_per_atom": -0.397, "band_gap_with_spin_orbit_eV": 1.62, "least_direct_gap_with_spin_orbit_eV": 1.68, "dimensions_of_bonding": 3, "is_polar": false, "nearest_neighbours_Å": {"Ag–As": 2.54, "Fr–As": 3.66, "Fr–Fr": 4.03}, "neighbours": {"Fr1": "6 Fr at 4.10 Å, 6 Ag at 4.14 Å and 6 As at 4.24 Å [FrAs₆ octahedron, angles 80 to 100°]", "Fr2": "4 As (1 at 3.66 and 3 at 3.76 Å), 6 Ag at 3.82 Å and 4 Fr (1 at 4.03 and 3 at 4.10 Å)", "Ag": "2 As at 2.54 Å (180° apart), 4 Ag at 3.24 Å and 6 Fr (4 at 3.82 and 2 at 4.14 Å)", "As": "3 Ag at 2.54 Å and 7 Fr (1 at 3.66, 3 at 3.76 and 3 at 4.24 Å)"}, "lowest_mixture_of_other_formulas": [{"formula": "Fr2AgAs", "space_group": "Cmcm", "share_of_atoms": 0.5, "formation_energy_eV_per_atom": -0.431, "structure_is_by_analogy": true}, {"formula": "FrAs", "space_group": "P2_12_12_1", "share_of_atoms": 0.25, "formation_energy_eV_per_atom": -0.55, "structure_is_by_analogy": true}, {"formula": "Ag", "share_of_atoms": 0.25}], "energy_above_that_mixture_meV_per_atom": -39}, "structure": {"cell": {"a": 6.483, "c": 22.163}, "sites": [["Fr", "3a", 0, 0, 0], ["Fr", "6c", 0, 0, 0.4091], ["Ag", "9d", 0.5, 0, 0.5], ["As", "6c", 0, 0, 0.2439]], "relaxed_in": "r²SCAN+rVV10", "before_relaxation": {"source": "a guess, made by putting other elements into another crystal's structure, with its cell estimated from like compounds, by learned potentials and a fit to DFT's volumes", "space_group": "R-3m", "cell": {"a": 6.62, "c": 22.004}, "sites": [["Fr", "3a", 0, 0, 0], ["Fr", "6c", 0, 0, 0.4102], ["Ag", "9d", 0.5, 0, 0.5], ["As", "6c", 0, 0, 0.2448]]}}, "notes_on_the_results": {"notes": ["The formation energy is relative to bcc Fr (a calculated form, as the solid has never been made), fcc Ag and grey As.", "The relaxed crystal is itself among the listed phases, one built by analogy with a form of K₃Ag₃As₂.", "No moments survive from a start with parallel spins.", "The band gap is indirect, from a point near k = (0.19, 0.41, 1) to the zone-boundary point k = (0, 0, 1.5). The least direct gap lies at the zone-boundary point k = (0, 0.5, 1). Here k is in the reciprocal axes of the conventional cell."]}, "run_times": {"relaxation_and_ground_state": ["The learned potential PET-MAD, first guess at the structure, which DFT may not use (8 atoms): 11 s on 4 vCPUs (AMD EPYC).", "r²SCAN+rVV10 single point, 3 runs (8 atoms): from 52 s (25 k-points) to 1.9 min (196 k-points) on 4 vCPUs (Intel Xeon), summing to 4.2 min.", "r²SCAN+rVV10 relaxation (8 atoms, 36 k-points, 9 steps): 2.8 min on 4 vCPUs (Intel Xeon).", "r²SCAN+rVV10 single point with band energies, 2 runs (8 atoms, 36 k-points): 37 s (bands at 29 k-points) and 53 s (bands at 23 k-points) on 4 vCPUs (Intel Xeon).", "r²SCAN+rVV10+SOC single point with band energies (8 atoms, 25 k-points, bands at 9 k-points): 39 s on 16 vCPUs (Intel Xeon).", "Together these used 45 vCPU-minutes."]}}